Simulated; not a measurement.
{"material": "C2/m BaBiO₃(20-1) on R-3m NiBr₂(0001)", "family": "junctions of semiconductors and insulators", "design": {"substrate": "NiBr2", "film": "BaBiO3", "fit": 1}, "method": "One abrupt interface between two stoichiometric slabs in vacuum, at 0 K, with the film strained to the substrate. Indices are on the axes of each space group's standard setting. Each crystal was relaxed beforehand in r²SCAN+rVV10 in VASP. The learned potential PET-MAD ranked its faces and endings, and with D3 chose the arrangement, and but for magnetic metals and some other magnets set the film's thinning and inner displacements and each slab's far face, which DFT holds as they are. r²SCAN+rVV10 in our DFT code (PAW, 480 eV, dipole correction) relaxed up to 6 Å on each side of the interface, and the same atoms of each slab alone, for up to three pairs of endings. The values are those of the pair with the highest work of separation less the cost of its two cuts, which is the potential's less what the bare slabs gain in DFT. Band edges are those of the unstrained bulk crystals in HSE06, plus any spin–orbit shift from r²SCAN in VASP, lined up by the atoms' potentials in each slab's middle, and followed to the interface along any field there.", "check_against_measurements": {"summary": "The valence offsets were compared with published measurements on 103 pairs, whatever face was measured, and the conduction offsets on 40, many of them derived from measured gaps. They were 0.91 and 0.93 eV off (root mean square). Half of the valence offsets were within 0.38 eV, but 19 missed by over 1 eV, and the worst by 3.9 eV. Sorted afterwards, those with a face that is said to be made neutral by a partly filled plane, or with a warning of a field, did no better than predicting no change, and those with a gap of over 6 eV were about 1.2 eV off. The work and the dipole are unchecked. About a fifth of the library was added after this comparison: most of its magnets, ordered alloys and semimetals, every crystal of over 24 atoms, and those with Pr, Nd or a noble gas.", "properties": {"valence offset": {"bar": "missed, with a mean error in a change of 0.92 eV, against a bar of 0.35 and 1.76 for predicting no change", "least_change_taken_as_resolved": "0.95 eV"}, "conduction offset": {"bar": "missed, with a mean error in a change of 0.70 eV, against a bar of 0.35 and 1.42 for predicting no change", "least_change_taken_as_resolved": "0.95 eV"}}}, "known_limit": "Our DFT code often warns that a k-mesh, which is shifted off Γ, lacks the crystal's symmetry. For 107 bulk crystals with that warning, the HSE06 gaps were within 0.1 eV of VASP's. Its effect on the slabs is untested.", "warnings": ["Spin–orbit coupling may close or invert BaBiO₃'s gap, which these edges don't allow for, so they may be out by a few tenths of an eV.", "HSE06 can miss a magnet's gap by over 1 eV. It makes those of iron(III)'s and chromium(III)'s oxides too wide, and those of manganese(II)'s compounds too narrow.", "Nothing tests how far the two crystals would react in time, or whether this interface could be grown. Other faces, endings or oxygen contents can give very different values."], "caution": "Some of these results are doubtful; see the notes after them.", "substrate": {"formula": "NiBr2", "space_group": "R-3m", "lattice_lengths_A": [3.643, 3.643, 18.213], "face": "(0001)", "cells_in_the_ending": 1, "outer_planes_before_relaxing": "Br, Ni at 1.4 Å, Br at 2.8 Å", "on_the_relaxed_bare_face": "each element's outermost atom lies at a depth of 0.0 Å for Br and 1.4 Å for Ni", "hse06_gap_eV": 3.28, "r2scan_rvv10_gap_without_spin_orbit_coupling_eV": 1.82, "spin_orbit_coupling_included": true, "bare_ionisation_energy_eV": 7.15, "bare_electron_affinity_eV": 3.87}, "film": {"formula": "BaBiO3", "space_group": "C2/m", "lattice_lengths_A": [10.615, 6.133, 6.196], "face": "(20-1)", "cells_in_the_ending": 2, "outer_planes_before_relaxing": "Bi, Ba₂O₄ at 1.1 Å, O₂ at 1.7 Å, Bi₂ at 2.5 Å", "on_the_relaxed_bare_face": "each element's outermost atom lies at a depth of 0.0 Å for Bi, 0.8 Å for O and 1.1 Å for Ba", "note": "The lattice lengths are the unstrained crystal's, and the bare levels the strained film's.", "hse06_gap_eV": 0.59, "r2scan_rvv10_gap_without_spin_orbit_coupling_eV": 0.24, "spin_orbit_coupling_included": true, "bare_ionisation_energy_eV": 3.88, "bare_electron_affinity_eV": 3.3}, "fit": "2 cells of BaBiO₃(20-1) on 6 of NiBr₂(0001), with [1-12] along [1-100], in 69.0 Å² and 154 atoms; the film is strained by +2.9% and +2.4% in the plane and −2.0% along its normal", "values": {"valence_offset_eV": 2.09, "conduction_offset_eV": -0.6, "work_of_separation_J_per_m2": 0.24, "shortest_distance_across_A": 3.49, "interface_dipole_eV": -1.17, "alignment": "straddling (type I), with the lower conduction edge in BaBiO₃ and the higher valence edge in BaBiO₃"}, "standard_errors": {"work_of_separation_J_per_m2": 0.02, "valence_offset_eV": 0.2, "conduction_offset_eV": 0.2, "interface_dipole_eV": 0.23, "shortest_distance_across_A": 0.02}, "definitions": {"valence_offset_eV": "The film's valence edge less the substrate's.", "conduction_offset_eV": "The film's conduction edge less the substrate's.", "work_of_separation_J_per_m2": "The energy to part the interface into two relaxed slabs, with the film still strained.", "shortest_distance_across_A": "The shortest distance between an atom of the substrate and one of the film.", "interface_dipole_eV": "How far joining raises the film's levels against the substrate's, from where a common vacuum level puts them.", "standard_errors": "Rough allowances for tied endings, a field in a slab, charge in r²SCAN's bands or a semimetal's gap on the k-mesh. They aren't statistical, and leave out the method's own error."}, "search": ["the learned potential PET-MAD, with D3's dispersion, relaxed 32 placings of 2 pairs of endings, and has a work of separation of 0.25 J/m² for this one", "NiBr₂ ends, before relaxing and in one cell of its face, in Br, Ni at 1.4 Å, Br at 2.8 Å", "BaBiO₃(20-1) is made neutral by a partly filled outer plane, and ends, before relaxing and in 2 cells of its face, in Bi, Ba₂O₄ at 1.1 Å, O₂ at 1.7 Å, Bi₂ at 2.5 Å", "the potential has no spin, and was given Mg in place of Ni", "in the search, magnetic NiBr₂ kept its bulk's structure throughout"], "other_endings": ["in the same DFT with BaBiO₃ ending in Bi, O₂ at 0.8 Å, Ba₂O₄ at 1.4 Å, Bi₂ at 2.5 Å, which ranks 0.02 J/m² behind: valence offset +2.15 eV, conduction offset −0.54 eV, dipole −0.96 eV and work of separation 0.21 J/m², with a bare ionisation energy of 4.05 eV for BaBiO₃ and Bi–Br nearest across (its joined cell's furthest atom, of O, moved 0.74 Å; less sure, for charge in r²SCAN's own bands)", "another pair of endings ties with the first, in this ranking or in the potential's alone, so its values could have come first"], "bonding": "shortest distance across 3.49 Å (Bi–Br, the film's atom first); contacts within 1.17 times their covalent radii and 0.7 Å of both atoms' shortest: Ba–Br 1.5 per nm² at 3.87 Å", "magnetism": ["bulk NiBr₂ is antiferromagnetic, with 1.5 µB on Ni, which came lowest from 4 collinear starts in VASP's r²SCAN before it was relaxed, by 5 meV for each magnetic atom; longer and non-collinear orders weren't tried, and the real crystal's may differ", "in our DFT code's spheres, which differ from VASP's, its magnetic atoms nearest the interface have 1.5 µB on Ni, against 1.5 µB on Ni at the bare face; inside the slab they have 1.5 µB on Ni", "NiBr₂'s cells are counted as magnetic ones, and its slab's moments needn't cancel", "NiBr₂'s spin–orbit shifts are for one arbitrary direction of its spins", "with spins started as in the bulk, the joined cell has 11.7 µB, and its parts 12.0"], "moments_of_the_structures_atoms_bohr_magnetons": [0.17, 1.53, 0.17, -0.17, -1.53, -0.17, 0.17, 1.51, 0.15, 0.17, 1.53, 0.17, -0.17, -1.53, -0.17, 0.16, 1.51, 0.16, 0.17, 1.53, 0.17, -0.17, -1.53, -0.17, 0.16, 1.5, 0.15, 0.17, 1.53, 0.17, -0.17, -1.53, -0.17, 0.17, 1.5, 0.15, 0.17, 1.53, 0.17, -0.17, -1.53, -0.17, 0.17, 1.51, 0.16, 0.17, 1.53, 0.17, -0.17, -1.53, -0.17, 0.17, 1.51, 0.17, -0.0, 0.0, 0.0, 0.0, -0.0, -0.0, -0.0, 0.0, -0.0, 0.0, -0.0, 0.0, 0.0, -0.0, 0.0, 0.0, 0.0, 0.0, -0.0, 0.0, -0.0, -0.0, 0.0, 0.0, -0.0, 0.0, 0.0, 0.0, -0.0, 0.0, 0.0, 0.0, 0.0, 0.0, -0.0, 0.0, -0.0, 0.0, 0.0, -0.0, 0.0, 0.0, -0.0, 0.0, 0.0, -0.0, -0.0, -0.0, 0.0, 0.0, 0.0, 0.0, 0.0, -0.0, -0.0, 0.0, 0.0, 0.0, 0.0, 0.0, 0.0, 0.0, 0.0, 0.0, 0.0, -0.0, -0.0, 0.0, 0.0, 0.0, 0.0, 0.0, 0.0, -0.0, 0.0, 0.0, 0.0, 0.0, 0.0, 0.0, 0.0, 0.0, 0.0, 0.0, 0.0, 0.0, 0.0, 0.0, 0.0, 0.0, 0.0, 0.0, 0.01, 0.0, 0.0, 0.01, 0.0, 0.0, 0.01, 0.0], "structure": {"cell_A": [[0.0, 6.31, 0.0], [-10.929, 0.0, 0.0], [0.0, 0.0, 56.0]], "symbols": "Br Ni Br Br Ni Br Br Ni Br Br Ni Br Br Ni Br Br Ni Br Br Ni Br Br Ni Br Br Ni Br Br Ni Br Br Ni Br Br Ni Br Br Ni Br Br Ni Br Br Ni Br Br Ni Br Br Ni Br Br Ni Br Bi O O O O Ba Ba O O Bi Bi O O Ba Ba O O O O Bi Bi O O O O Ba Ba O O Bi Bi O O Ba Ba O O O O Bi Bi O O O O Ba Ba O O Bi Bi O O Ba Ba O O O O Bi Bi O O O O Ba Ba O O Bi Bi O O Ba Ba O O O O Bi Bi O O O O Ba Ba O O Bi Bi O O Ba Ba O O O O Bi", "substrate_atoms": 54, "positions_from_the_learned_potential_A": [[-7.29, 0.0, 7.08], [-5.46, 1.05, 8.5], [-7.29, 2.1, 9.91], [-5.46, 1.05, 13.15], [-7.29, 2.1, 14.57], [-7.29, 0.0, 15.99], [-7.29, 2.1, 19.22], [-7.29, 0.0, 20.64], [-5.46, 1.05, 22.06], [-9.11, 3.15, 7.08], [-7.29, 4.21, 8.5], [-9.11, 5.26, 9.91], [-7.29, 4.21, 13.15], [-9.11, 5.26, 14.57], [-9.11, 3.15, 15.99], [-9.11, 5.26, 19.22], [-9.11, 3.15, 20.64], [-7.29, 4.21, 22.06], [-3.64, 0.0, 7.08], [-1.82, 1.05, 8.5], [-3.64, 2.1, 9.91], [-1.82, 1.05, 13.15], [-3.64, 2.1, 14.57], [-3.64, 0.0, 15.99], [-3.64, 2.1, 19.22], [-3.64, 0.0, 20.64], [-1.82, 1.05, 22.06], [-5.46, 3.15, 7.08], [-3.64, 4.21, 8.5], [-5.46, 5.26, 9.91], [-3.64, 4.21, 13.15], [-5.46, 5.26, 14.57], [-5.46, 3.15, 15.99], [-5.46, 5.26, 19.22], [-5.46, 3.15, 20.64], [-3.64, 4.21, 22.06], [-10.93, 0.0, 7.08], [-9.11, 1.05, 8.5], [-10.93, 2.1, 9.91], [-9.11, 1.05, 13.15], [-10.93, 2.1, 14.57], [-10.93, 0.0, 15.99], [-10.93, 2.1, 19.22], [0.0, 0.0, 20.64], [-9.11, 1.05, 22.06], [-1.82, 3.15, 7.08], [-10.93, 4.21, 8.5], [-1.82, 5.26, 9.91], [-10.93, 4.21, 13.15], [-1.82, 5.26, 14.57], [-1.82, 3.15, 15.99], [-1.82, 5.26, 19.22], [-1.82, 3.15, 20.64], [-0.0, 4.21, 22.06], [-1.95, 5.3, 48.92], [-5.24, 2.02, 48.04], [-2.25, 3.5, 47.9], [-0.04, 5.4, 48.19], [-8.32, 0.75, 47.67], [-10.43, 2.41, 47.86], [-5.91, 5.77, 47.77], [-2.9, 0.23, 47.57], [-8.3, 3.98, 47.64], [-3.73, 2.28, 46.75], [-9.26, 5.52, 46.7], [-4.7, 4.01, 45.94], [-10.44, 0.69, 45.75], [-7.26, 2.41, 45.66], [-1.93, 5.33, 45.38], [-2.24, 2.31, 45.3], [-4.85, 0.97, 45.38], [-7.64, 5.59, 45.27], [-10.29, 4.05, 45.51], [-5.6, 5.45, 44.23], [-0.1, 2.21, 44.21], [-9.0, 1.97, 43.16], [-6.4, 3.49, 43.17], [-3.54, 5.13, 43.16], [-0.94, 0.34, 43.17], [-3.79, 2.29, 43.04], [-9.25, 5.44, 43.04], [-6.43, 0.49, 42.6], [-0.97, 3.65, 42.6], [-7.4, 2.22, 41.78], [-1.93, 5.38, 41.78], [-8.37, 3.94, 40.95], [-2.9, 0.79, 40.95], [-0.09, 2.16, 40.51], [-5.55, 5.31, 40.51], [-5.8, 2.46, 40.39], [-8.4, 0.95, 40.38], [-0.33, 5.62, 40.39], [-2.93, 4.11, 40.38], [-9.2, 5.35, 39.32], [-3.74, 2.19, 39.32], [-1.68, 1.91, 38.24], [-10.01, 3.43, 38.25], [-7.14, 5.07, 38.24], [-4.55, 0.28, 38.25], [-7.39, 2.23, 38.12], [-1.93, 5.38, 38.12], [-10.04, 0.43, 37.68], [-4.58, 3.59, 37.68], [-0.08, 2.16, 36.85], [-5.54, 5.32, 36.85], [-1.05, 3.88, 36.02], [-6.51, 0.73, 36.02], [-3.69, 2.1, 35.59], [-9.16, 5.25, 35.59], [-9.4, 2.4, 35.47], [-1.07, 0.89, 35.46], [-3.94, 5.56, 35.47], [-6.54, 4.05, 35.46], [-1.88, 5.29, 34.39], [-7.35, 2.13, 34.39], [-5.29, 1.85, 33.32], [-2.69, 3.37, 33.33], [-10.75, 5.01, 33.32], [-8.15, 0.22, 33.33], [-0.07, 2.17, 33.19], [-5.54, 5.32, 33.19], [-2.72, 0.37, 32.76], [-8.18, 3.53, 32.76], [-3.69, 2.1, 31.93], [-9.15, 5.26, 31.93], [-4.66, 3.82, 31.1], [-10.12, 0.67, 31.1], [-7.3, 2.04, 30.67], [-1.84, 5.19, 30.67], [-2.08, 2.34, 30.55], [-4.68, 0.83, 30.53], [-7.55, 5.5, 30.55], [-10.15, 3.99, 30.53], [-5.52, 5.26, 29.47], [-0.02, 2.02, 29.45], [-8.92, 1.8, 28.44], [-6.3, 3.39, 28.25], [-3.35, 5.1, 28.48], [-0.78, 0.18, 28.38], [-3.71, 2.18, 28.37], [-9.3, 5.1, 28.04], [-6.11, 0.43, 27.9], [-0.88, 3.46, 27.74], [-7.3, 1.95, 27.01], [-1.9, 5.21, 26.98], [-8.3, 3.49, 26.1], [-2.81, 0.86, 26.27], [-10.6, 1.76, 25.83], [-6.2, 5.04, 25.73], [-5.64, 2.18, 25.55], [-8.24, 0.44, 25.98], [-0.41, 5.52, 25.68], [-3.36, 3.98, 25.89], [-3.68, 2.16, 24.89]], "relaxed_positions_A": [[-7.29, 0.0, 7.08], [-5.46, 1.05, 8.5], [-7.29, 2.1, 9.91], [-5.46, 1.05, 13.15], [-7.29, 2.1, 14.57], [-7.29, 0.0, 15.99], [-7.29, 2.1, 19.24], [-7.3, -0.01, 20.64], [-5.48, 1.03, 22.06], [-9.11, 3.15, 7.08], [-7.29, 4.21, 8.5], [-9.11, 5.26, 9.91], [-7.29, 4.21, 13.15], [-9.11, 5.26, 14.57], [-9.11, 3.15, 15.99], [-9.11, 5.24, 19.24], [-9.12, 3.14, 20.67], [-7.28, 4.21, 22.1], [-3.64, 0.0, 7.08], [-1.82, 1.05, 8.5], [-3.64, 2.1, 9.91], [-1.82, 1.05, 13.15], [-3.64, 2.1, 14.57], [-3.64, 0.0, 15.99], [-3.64, 2.11, 19.23], [-3.65, 0.01, 20.61], [-1.79, 1.04, 22.06], [-5.46, 3.15, 7.08], [-3.64, 4.21, 8.5], [-5.46, 5.26, 9.91], [-3.64, 4.21, 13.15], [-5.46, 5.26, 14.57], [-5.46, 3.15, 15.99], [-5.47, 5.26, 19.22], [-5.47, 3.17, 20.64], [-3.65, 4.24, 22.06], [-10.93, 0.0, 7.08], [-9.11, 1.05, 8.5], [-10.93, 2.1, 9.91], [-9.11, 1.05, 13.15], [-10.93, 2.1, 14.57], [-10.93, 0.0, 15.99], [-10.92, 2.1, 19.23], [0.02, -0.01, 20.64], [-9.11, 1.05, 22.1], [-1.82, 3.15, 7.08], [-10.93, 4.21, 8.5], [-1.82, 5.26, 9.91], [-10.93, 4.21, 13.15], [-1.82, 5.26, 14.57], [-1.82, 3.15, 15.99], [-1.81, 5.26, 19.23], [-1.8, 3.16, 20.64], [-0.0, 4.2, 22.1], [-1.95, 5.28, 48.9], [-5.24, 2.0, 48.01], [-2.25, 3.48, 47.88], [-0.03, 5.38, 48.16], [-8.32, 0.73, 47.65], [-10.42, 2.39, 47.83], [-5.91, 5.75, 47.74], [-2.9, 0.21, 47.54], [-8.3, 3.96, 47.61], [-3.73, 2.26, 46.73], [-9.25, 5.5, 46.67], [-4.7, 4.0, 45.92], [-10.44, 0.67, 45.73], [-7.26, 2.4, 45.64], [-1.92, 5.32, 45.36], [-2.24, 2.29, 45.28], [-4.85, 0.95, 45.35], [-7.63, 5.57, 45.24], [-10.29, 4.03, 45.48], [-5.6, 5.43, 44.2], [-0.1, 2.19, 44.18], [-9.0, 1.95, 43.13], [-6.4, 3.48, 43.14], [-3.53, 5.11, 43.13], [-0.93, 0.32, 43.14], [-3.78, 2.27, 43.01], [-9.25, 5.43, 43.01], [-6.43, 0.48, 42.58], [-0.96, 3.63, 42.58], [-7.4, 2.2, 41.75], [-1.93, 5.36, 41.75], [-8.37, 3.93, 40.92], [-2.9, 0.77, 40.92], [-0.08, 2.14, 40.49], [-5.55, 5.29, 40.49], [-5.79, 2.44, 40.36], [-8.39, 0.93, 40.35], [-0.33, 5.6, 40.36], [-2.93, 4.09, 40.35], [-9.2, 5.33, 39.29], [-3.74, 2.17, 39.29], [-1.68, 1.89, 38.21], [-10.01, 3.42, 38.22], [-7.14, 5.05, 38.21], [-4.54, 0.26, 38.22], [-7.39, 2.21, 38.09], [-1.93, 5.37, 38.09], [-10.04, 0.42, 37.65], [-4.57, 3.57, 37.65], [-0.08, 2.14, 36.83], [-5.54, 5.3, 36.83], [-1.05, 3.87, 36.0], [-6.51, 0.71, 36.0], [-3.69, 2.08, 35.56], [-9.15, 5.23, 35.56], [-9.4, 2.39, 35.44], [-1.07, 0.87, 35.43], [-3.94, 5.54, 35.44], [-6.54, 4.03, 35.43], [-1.88, 5.27, 34.37], [-7.34, 2.11, 34.37], [-5.28, 1.83, 33.29], [-2.69, 3.36, 33.3], [-10.75, 4.99, 33.29], [-8.15, 0.2, 33.3], [-0.07, 2.15, 33.17], [-5.54, 5.31, 33.17], [-2.72, 0.36, 32.73], [-8.18, 3.51, 32.73], [-3.68, 2.08, 31.9], [-9.15, 5.24, 31.9], [-4.65, 3.81, 31.08], [-10.12, 0.65, 31.08], [-7.3, 2.02, 30.64], [-1.83, 5.17, 30.64], [-2.08, 2.33, 30.52], [-4.68, 0.81, 30.51], [-7.55, 5.48, 30.52], [-10.14, 3.97, 30.51], [-5.51, 5.25, 29.45], [-0.03, 2.02, 29.44], [-8.95, 1.82, 28.42], [-6.31, 3.4, 28.26], [-3.37, 5.09, 28.45], [-0.79, 0.2, 28.38], [-3.72, 2.19, 28.34], [-9.29, 5.11, 28.05], [-6.15, 0.42, 27.92], [-0.86, 3.45, 27.77], [-7.31, 1.96, 26.99], [-1.9, 5.21, 26.96], [-8.28, 3.51, 26.08], [-2.82, 0.86, 26.24], [-10.61, 1.76, 25.82], [-6.19, 5.06, 25.71], [-5.61, 2.18, 25.58], [-8.25, 0.45, 25.97], [-0.38, 5.51, 25.69], [-3.34, 3.95, 25.87], [-3.68, 2.15, 24.85]], "largest_force_eV_per_A": 0.046}, "notes_on_the_results": {"warnings": ["BaBiO₃'s bare levels, and so the dipole, are those of its partly filled plane, and may be far from a real surface's. So may the line-up, where the crystals hardly bond.", "In r²SCAN's narrower gaps the two crystals' bands overlap, so charge that passes between them may make the offsets too small."]}, "run_times": ["structure search with the learned potential PET-MAD and D3 (154 atoms): 617 s on 16 vCPUs (AMD EPYC).", "r²SCAN+rVV10 potentials and edges of a bulk crystal in our DFT code, 2 runs (6 to 10 atoms): 6 to 11 s each on 16 vCPUs (Intel Xeon).", "HSE06 band edges of a bulk crystal in our DFT code, 2 runs (6 to 10 atoms): 16 to 20 s each on 16 vCPUs (AMD EPYC, Intel Xeon).", "r²SCAN+rVV10 relaxation of a slab in our DFT code, 5 runs (54 to 154 atoms): 30 to 1,760 s each on 16 vCPUs (AMD EPYC).", "r²SCAN+rVV10 single point of a slab in our DFT code, 5 runs (54 to 154 atoms): 50 to 672 s each on 16 vCPUs (AMD EPYC, Intel Xeon)."]}